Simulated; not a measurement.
{"series": "Adsorption of the compounds MF6 on 4H-SiC(0001), with one OH on each top Si atom", "what_changes": "the central atom M", "about": "These values are gathered from the members' own records, and the series may have further members that aren't given here. A pair of members is compared in the methods that have both. The methods disagree on it if two put it in opposite orders, each by more than any stated margin, and it's otherwise too close to tell if one is within that margin. Signs are counted likewise. A percentage is null where the mean size is within the margin. Agreement between methods doesn't show that they're right.", "quantities": [{"quantity": "adsorption energy, in eV", "methods_and_checks": ["Plane-wave PAW DFT, with one adsorbate in a periodic slab's cell. A learned potential proposed the poses, r²SCAN+rVV10 relaxed the best, and the other functionals took its lowest structure, which they relaxed again on metals and left as it was elsewhere, so another form may be lower in them. Each value is for the lowest structure found in which the adsorbate stays whole, counted from the clean slab and the free adsorbate, and is negative for binding. A member that reacted in every start, or in effect in its lowest structure, is missing. Reactions weren't searched for and no barrier was calculated, so a member with no remark on a lower product may be only metastable too. Members can also differ in their cell, as each one's coverage shows, and unlike surfaces in their slab's thickness and in how fully they're ended."], "members": [{"member": "SF6", "note": "1.0 per nm²; no bond to the surface; its class is unchecked against measurements", "r²SCAN+rVV10": -0.24, "rev-vdW-DF2": -0.17, "RPBE-D3": -0.19, "HSE06-D3": -0.2, "ωB97M-V": -0.23}, {"member": "MoF6", "note": "1.0 per nm²; hydrogen-bonded; its class is unchecked against measurements; its own record has a doubt", "r²SCAN+rVV10": -0.34, "rev-vdW-DF2": -0.25, "RPBE-D3": -0.3, "HSE06-D3": -0.28}, {"member": "WF6", "note": "1.0 per nm²; no bond to the surface; its class is unchecked against measurements", "r²SCAN+rVV10": -0.31, "rev-vdW-DF2": -0.21, "RPBE-D3": -0.28, "HSE06-D3": -0.33, "ωB97M-V": -0.3}], "agreement": {"margin": 0.05, "all methods": {"on_each_member's_sign": {"agree": 3, "disagree": 0}, "on_each_pair's_order": {"agree": 1, "disagree": 0, "too_close_to_tell": 2}}, "rev-vdW-DF2 against r²SCAN+rVV10": {"on_each_member's_sign": {"agree": 3, "disagree": 0}, "on_each_pair's_order": {"agree": 1, "disagree": 0, "too_close_to_tell": 2}, "mean_difference": 0.0867, "mean_absolute_difference_as_percent_of_the_mean_size": 29.2, "mean_absolute_difference_in_changes_between_members_as_percent_of_their_mean_size": 30.0}, "RPBE-D3 against r²SCAN+rVV10": {"on_each_member's_sign": {"agree": 3, "disagree": 0}, "on_each_pair's_order": {"agree": 2, "disagree": 0, "too_close_to_tell": 1}, "mean_difference": 0.04, "mean_absolute_difference_as_percent_of_the_mean_size": 13.5, "mean_absolute_difference_in_changes_between_members_as_percent_of_their_mean_size": 20.0}, "HSE06-D3 against r²SCAN+rVV10": {"on_each_member's_sign": {"agree": 3, "disagree": 0}, "on_each_pair's_order": {"agree": 2, "disagree": 0, "too_close_to_tell": 1}, "mean_difference": 0.0267, "mean_absolute_difference_as_percent_of_the_mean_size": 13.5, "mean_absolute_difference_in_changes_between_members_as_percent_of_their_mean_size": 80.0}, "ωB97M-V against r²SCAN+rVV10": {"on_each_member's_sign": {"agree": 2, "disagree": 0}, "on_each_pair's_order": {"agree": 1, "disagree": 0}, "mean_difference": 0.01, "mean_absolute_difference_as_percent_of_the_mean_size": 3.6, "mean_absolute_difference_in_changes_between_members_as_percent_of_their_mean_size": 0.0}}}]}